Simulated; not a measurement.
{"material": "Fd-3m Ge(110) on Pnma Sb₂Se₃(100)", "family": "junctions of semiconductors and insulators", "design": {"substrate": "Sb2Se3", "film": "Ge", "fit": 1}, "method": "One abrupt interface between two stoichiometric slabs in vacuum, at 0 K, with the film strained to the substrate. Indices are on the axes of each space group's standard setting. Each crystal was relaxed beforehand in r²SCAN+rVV10 in VASP. The learned potential PET-MAD ranked its faces and endings, and with D3 chose the arrangement, and but for magnetic metals and some other magnets set the film's thinning and inner displacements and each slab's far face, which DFT holds as they are. r²SCAN+rVV10 in our DFT code (PAW, 480 eV, dipole correction) relaxed up to 6 Å on each side of the interface, and the same atoms of each slab alone, for up to three pairs of endings. The values are those of the pair with the highest work of separation less the cost of its two cuts, which is the potential's less what the bare slabs gain in DFT. Band edges are those of the unstrained bulk crystals in HSE06, plus any spin–orbit shift from r²SCAN in VASP, lined up by the atoms' potentials in each slab's middle, and followed to the interface along any field there.", "check_against_measurements": {"summary": "The valence offsets were compared with published measurements on 103 pairs, whatever face was measured, and the conduction offsets on 40, many of them derived from measured gaps. They were 0.91 and 0.93 eV off (root mean square). Half of the valence offsets were within 0.38 eV, but 19 missed by over 1 eV, and the worst by 3.9 eV. Sorted afterwards, those with a face that is said to be made neutral by a partly filled plane, or with a warning of a field, did no better than predicting no change, and those with a gap of over 6 eV were about 1.2 eV off. The work and the dipole are unchecked. About a fifth of the library was added after this comparison: most of its magnets, ordered alloys and semimetals, every crystal of over 24 atoms, and those with Pr, Nd or a noble gas.", "properties": {"valence offset": {"bar": "missed, with a mean error in a change of 0.92 eV, against a bar of 0.35 and 1.76 for predicting no change", "least_change_taken_as_resolved": "0.95 eV"}, "conduction offset": {"bar": "missed, with a mean error in a change of 0.70 eV, against a bar of 0.35 and 1.42 for predicting no change", "least_change_taken_as_resolved": "0.95 eV"}}}, "known_limit": "Our DFT code often warns that a k-mesh, which is shifted off Γ, lacks the crystal's symmetry. For 107 bulk crystals with that warning, the HSE06 gaps were within 0.1 eV of VASP's. Its effect on the slabs is untested.", "warnings": ["Nothing tests how far the two crystals would react in time, or whether this interface could be grown. Other faces, endings or oxygen contents can give very different values."], "substrate": {"formula": "Sb2Se3", "space_group": "Pnma", "lattice_lengths_A": [11.993, 3.991, 11.636], "face": "(100)", "cells_in_the_ending": 1, "outer_planes_before_relaxing": "Se, SbSe at 0.9 Å, SbSe at 2.0 Å, SbSe at 3.0 Å", "on_the_relaxed_bare_face": "each element's outermost atom lies at a depth of 0.0 Å for Se and 0.9 Å for Sb", "hse06_gap_eV": 1.34, "r2scan_rvv10_gap_without_spin_orbit_coupling_eV": 1.12, "spin_orbit_coupling_included": true, "bare_ionisation_energy_eV": 5.47, "bare_electron_affinity_eV": 4.13}, "film": {"formula": "Ge", "space_group": "Fd-3m", "lattice_lengths_A": [5.658, 5.658, 5.658], "face": "(110)", "cells_in_the_ending": 1, "outer_planes_before_relaxing": "Ge₂, Ge₂ at 2.0 Å", "note": "The lattice lengths are the unstrained crystal's, and the bare levels the strained film's.", "hse06_gap_eV": 0.67, "r2scan_rvv10_gap_without_spin_orbit_coupling_eV": 0.44, "spin_orbit_coupling_included": true, "bare_ionisation_energy_eV": 4.78, "bare_electron_affinity_eV": 4.11}, "fit": "2 cells of Ge(110) on 1 of Sb₂Se₃(100), with [1-10] along [010], in 46.4 Å² and 88 atoms; the film is strained by +2.8% and −0.2% in the plane and −0.8% along its normal", "values": {"valence_offset_eV": 1.11, "conduction_offset_eV": 0.44, "work_of_separation_J_per_m2": 0.77, "shortest_distance_across_A": 2.4, "interface_dipole_eV": 0.42, "alignment": "staggered (type II), with the lower conduction edge in Sb₂Se₃ and the higher valence edge in Ge"}, "standard_errors": {}, "definitions": {"valence_offset_eV": "The film's valence edge less the substrate's.", "conduction_offset_eV": "The film's conduction edge less the substrate's.", "work_of_separation_J_per_m2": "The energy to part the interface into two relaxed slabs, with the film still strained.", "shortest_distance_across_A": "The shortest distance between an atom of the substrate and one of the film.", "interface_dipole_eV": "How far joining raises the film's levels against the substrate's, from where a common vacuum level puts them."}, "search": ["the learned potential PET-MAD, with D3's dispersion, relaxed 32 placings, and has a work of separation of 0.80 J/m² for this one", "Sb₂Se₃ ends, before relaxing and in one cell of its face, in Se, SbSe at 0.9 Å, SbSe at 2.0 Å, SbSe at 3.0 Å", "Ge ends, before relaxing and in one cell of its face, in Ge₂, Ge₂ at 2.0 Å", "the far face of Ge, away from the interface, is capped with hydrogen, which the count of atoms includes"], "other_endings": [], "bonding": "shortest distance across 2.40 Å (Ge–Se, the film's atom first); contacts within 1.17 times their covalent radii and 0.7 Å of both atoms' shortest: Ge–Se 4.3 per nm² at 2.40–2.44 Å, Ge–Sb 2.2 per nm² at 2.72 Å", "structure": {"cell_A": [[3.991, 0.0, 0.0], [0.0, 11.636, 0.0], [0.0, 0.0, 60.48]], "symbols": "Se Sb Se Se Sb Sb Se Se Sb Se Se Sb Se Se Sb Sb Se Se Sb Se Se Sb Se Se Sb Sb Se Se Sb Se Se Sb Se Se Sb Sb Se Se Sb Se Ge Ge Ge Ge Ge Ge Ge Ge Ge Ge Ge Ge Ge Ge Ge Ge Ge Ge Ge Ge Ge Ge H H Ge Ge Ge Ge Ge Ge Ge Ge Ge Ge Ge Ge Ge Ge Ge Ge Ge Ge Ge Ge Ge Ge H H", "substrate_atoms": 40, "positions_from_the_learned_potential_A": [[0.99, 2.22, 7.3], [2.99, 0.53, 8.17], [2.99, 5.28, 8.11], [1.0, 10.08, 9.29], [0.99, 4.04, 9.36], [2.99, 7.88, 10.27], [2.99, 1.49, 10.55], [0.99, 6.42, 11.38], [0.99, 11.21, 11.62], [2.99, 9.39, 12.45], [1.0, 3.57, 13.4], [2.99, 5.38, 14.18], [2.99, 0.63, 14.39], [1.0, 7.3, 15.28], [1.0, 2.0, 15.56], [2.99, 9.64, 16.28], [2.99, 4.33, 16.56], [1.0, 11.0, 17.45], [1.0, 6.26, 17.66], [2.99, 8.07, 18.44], [1.0, 2.25, 19.4], [2.99, 0.44, 20.18], [2.99, 5.18, 20.39], [1.0, 10.15, 21.28], [1.0, 3.82, 21.56], [2.99, 7.81, 22.28], [2.99, 1.49, 22.56], [1.0, 6.45, 23.45], [1.0, 11.2, 23.66], [2.99, 9.39, 24.44], [1.25, 3.69, 25.48], [3.5, 5.63, 26.22], [3.21, 0.57, 26.55], [1.19, 7.66, 27.21], [1.21, 2.03, 27.56], [3.41, 9.42, 28.41], [3.26, 4.27, 28.58], [1.22, 10.98, 29.84], [1.24, 5.75, 29.86], [3.25, 7.69, 30.49], [3.2, 3.11, 51.9], [1.2, 4.5, 51.91], [1.2, 5.99, 49.97], [3.2, 7.44, 49.97], [3.2, 3.08, 47.99], [1.2, 4.53, 47.99], [1.2, 5.99, 46.01], [3.19, 1.62, 46.01], [3.19, 3.08, 44.03], [1.2, 4.53, 44.03], [1.2, 5.99, 42.04], [3.19, 7.44, 42.04], [3.19, 3.08, 40.06], [1.2, 4.53, 40.06], [1.2, 5.99, 38.08], [3.19, 1.62, 38.08], [3.2, 3.08, 36.08], [1.2, 4.52, 36.1], [1.21, 5.9, 34.06], [3.2, 7.33, 34.24], [3.21, 2.84, 31.76], [1.22, 4.29, 32.16], [3.2, 2.25, 53.18], [1.21, 5.36, 53.18], [3.2, 8.93, 51.9], [1.2, 10.32, 51.91], [1.2, 0.18, 49.97], [3.2, 1.62, 49.97], [3.2, 8.9, 47.99], [1.2, 10.35, 47.99], [1.2, 0.17, 46.01], [3.19, 7.44, 46.01], [3.19, 8.9, 44.03], [1.2, 10.35, 44.03], [1.2, 0.17, 42.04], [3.19, 1.62, 42.04], [3.19, 8.9, 40.06], [1.2, 10.35, 40.06], [1.2, 0.17, 38.08], [3.19, 7.44, 38.08], [3.2, 8.91, 36.12], [1.2, 10.38, 36.05], [1.21, 0.32, 34.11], [3.2, 1.75, 34.0], [3.2, 9.0, 32.48], [1.2, 10.39, 32.2], [3.2, 8.07, 53.18], [1.21, 11.18, 53.18]], "relaxed_positions_A": [[0.99, 2.22, 7.3], [2.99, 0.53, 8.17], [2.99, 5.28, 8.11], [1.0, 10.08, 9.29], [0.99, 4.04, 9.36], [2.99, 7.88, 10.27], [2.99, 1.49, 10.55], [0.99, 6.42, 11.38], [0.99, 11.21, 11.62], [2.99, 9.39, 12.45], [1.0, 3.57, 13.4], [2.99, 5.38, 14.18], [2.99, 0.63, 14.39], [1.0, 7.3, 15.28], [1.0, 2.0, 15.56], [2.99, 9.64, 16.28], [2.99, 4.33, 16.56], [1.0, 11.0, 17.45], [1.0, 6.26, 17.66], [2.99, 8.07, 18.44], [1.0, 2.25, 19.4], [2.99, 0.44, 20.18], [2.99, 5.18, 20.39], [1.0, 10.15, 21.28], [1.0, 3.82, 21.56], [2.99, 7.81, 22.28], [2.99, 1.49, 22.56], [1.0, 6.45, 23.45], [1.0, 11.2, 23.66], [2.99, 9.39, 24.44], [1.24, 3.69, 25.54], [3.47, 5.6, 26.31], [3.2, 0.59, 26.5], [1.17, 7.7, 27.15], [1.2, 2.01, 27.59], [3.39, 9.36, 28.45], [3.27, 4.21, 28.63], [1.2, 10.93, 29.85], [1.25, 5.75, 29.87], [3.25, 7.66, 30.54], [3.2, 3.11, 51.91], [1.21, 4.51, 51.91], [1.21, 6.0, 49.98], [3.2, 7.44, 49.98], [3.2, 3.08, 48.0], [1.21, 4.53, 48.0], [1.2, 5.99, 46.02], [3.2, 1.62, 46.02], [3.2, 3.08, 44.04], [1.2, 4.53, 44.04], [1.2, 5.99, 42.05], [3.2, 7.44, 42.05], [3.2, 3.08, 40.07], [1.2, 4.53, 40.07], [1.2, 5.99, 38.08], [3.2, 1.62, 38.08], [3.2, 3.07, 36.08], [1.2, 4.52, 36.11], [1.21, 5.9, 34.07], [3.2, 7.32, 34.27], [3.2, 2.86, 31.76], [1.21, 4.31, 32.18], [3.21, 2.25, 53.19], [1.21, 5.36, 53.19], [3.2, 8.93, 51.91], [1.21, 10.32, 51.91], [1.21, 0.18, 49.98], [3.2, 1.62, 49.98], [3.2, 8.9, 48.0], [1.21, 10.35, 48.0], [1.2, 0.17, 46.02], [3.2, 7.44, 46.02], [3.2, 8.9, 44.04], [1.2, 10.35, 44.04], [1.2, 0.17, 42.05], [3.2, 1.62, 42.05], [3.2, 8.9, 40.07], [1.2, 10.35, 40.07], [1.2, 0.17, 38.08], [3.2, 7.44, 38.08], [3.2, 8.92, 36.13], [1.2, 10.37, 36.06], [1.2, 0.32, 34.13], [3.2, 1.75, 34.0], [3.19, 9.0, 32.52], [1.19, 10.37, 32.23], [3.21, 8.07, 53.19], [1.21, 11.18, 53.19]], "largest_force_eV_per_A": 0.018}, "run_times": ["structure search with the learned potential PET-MAD and D3 (88 atoms): 165 s on 16 vCPUs (AMD EPYC).", "r²SCAN+rVV10 potentials and edges of a bulk crystal in our DFT code, 2 runs (2 to 20 atoms): 3 to 27 s each on 16 vCPUs (AMD EPYC).", "HSE06 band edges of a bulk crystal in our DFT code, 2 runs (2 to 20 atoms): 4 to 43 s each on 16 vCPUs (AMD EPYC).", "r²SCAN+rVV10 relaxation of a slab in our DFT code, 3 runs (40 to 88 atoms): 69 to 500 s each on 16 vCPUs (Intel Xeon).", "r²SCAN+rVV10 single point of a slab in our DFT code, 3 runs (40 to 88 atoms): 24 to 206 s each on 16 vCPUs (AMD EPYC, Intel Xeon)."]}